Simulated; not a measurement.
{"capacitor": "A film of wurtzite Al₀.₆₇Sc₀.₃₃N (0001), 8 cation planes thick, at the polar bulk's lattice, between N-ended HfN(111) electrodes", "model": "It's a periodic stack at 0 K, which starts as one domain with abrupt, coherent interfaces, though the search may move their outermost anions. One slab of the electrode joins the film's top to the next image's bottom, which shorts the capacitor. The cell's area is 27.6 Å², each plane has 3 of the film's cations, and the electrodes are strained onto it. The alloy is one ordered arrangement, with the same composition in every layer, and its rarer cations in zigzag chains of neighbours across the film, so its gap can differ from a random alloy's. Unless a change is named, the film starts stoichiometric, in whole bilayers. Polarisation is counted from the flat, layered form's, so it points to the metal-polar face.", "method": "Plane-wave PAW DFT in VASP 6.6.1 at 520 eV, with 6 irreducible k-points, Gaussian smearing of 0.15 eV and no spin. For each face the learned potential PET-MAD proposed structures, from a basin-hopping search of the registry and the outermost atoms' places, at one orientation of the electrode. The whole stack's atoms and its third cell vector were then relaxed in r²SCAN+rVV10, with PET-MAD proposing the steps. Every other method is a single point on that structure. A barrier is the distance from the Fermi level to the film's band edge, extrapolated to its outermost cations along the straight line of the electrostatic potential at its middle's atoms, whose slope is the field. In a polar (001) fluorite that line is fitted with a tail from each face, which falls to 31% a plane, so its field is the one that the middle would have without the faces' distortions. r²SCAN+rVV10's edges are those of a crystal that repeats the film's middle, on a Γ-centred mesh and without spin–orbit coupling. Each other method's edges are those, moved by its difference from r²SCAN+rVV10 in the bulk. r²SCAN+rVV10, PBEsol, LDA and RPBE, whose gaps are too small, are each self-consistent in the whole stack, as is TASK, whose gap is wider. The values with HSE06's edges keep r²SCAN+rVV10's potential and Fermi level in the stack. Here HSE06 is also self-consistent in the whole stack, electrode included, on a coarser mesh of 2 irreducible k-points. Its difference from r²SCAN+rVV10 on that mesh is added to r²SCAN+rVV10's values on the usual one. A hybrid isn't reliable in metals, so neither HSE06 value is a reference for the other. As a second code, Quantum ESPRESSO 7.5 repeats PBEsol on the same structure and k-points, with PseudoDojo's norm-conserving pseudopotentials at 84 Ry.", "known_errors": "These ideal interfaces miss our marks against measured ones, which are rough, oxidised and full of defects. Our 52 barriers with HSE06's edges are a mean of 0.6 eV (28%) off, counting three that we couldn't calculate as wholly wrong, and their changes between electrodes 0.47 eV (94%), with 71% of signs right. In GaN the Fermi level always came out too near the valence band, by up to 1.2 eV. In our own tests, HSE06 in the whole stack differed from its edges alone by a mean of 0.15 eV, and by up to 0.7 (25%). An electrode twice as thick moved two stacks' barriers by up to 0.07 eV (3%), and Quantum ESPRESSO matched VASP's PBEsol barriers to a mean of 0.01 eV (under 1%). Faces of nearly the same energy can have very different barriers, and the search can miss a lower one. Between HfO₂, Hf₀.₅Zr₀.₅O₂ and ZrO₂ on one electrode, beyond the usual shift between those films, 30% of the barriers differed by over 0.25 eV (14% of their mean), and the worst by 2.5 eV, which can reverse the change on switching. So such a difference may come from the face that was found, and not from the film or electrode.", "numerical_checks": "The relaxation took 9 DFT points, and left a largest force of 0.027 eV/Å. A single point with spin ended with no moment over 0.05 µB. A finer k-mesh moves PBEsol's barriers by up to 0.019 eV (0.7% of its gap), and the voltage across the film from -0.722 to -0.718 V (by 1%).", "the_film's_bulk": {"lattice": "stress-free", "atoms_in_its_cell": 12, "that_cell's_r²SCAN+rVV10_edges_A": [5.636, 5.657, 4.96], "angles_deg": [90.0, 90.0, 119.9], "gaps_eV": {"r²SCAN+rVV10": 3.28, "PBEsol": 2.8, "LDA": 2.75, "RPBE": 2.94, "TASK": 3.93, "HSE06": 4.2}, "the_polar_phase's_r²SCAN+rVV10_polarisation_across_the_film_uC_per_cm2": 106.3, "its_PBEsol_optical_permittivity": 5.7}, "the_electrodes": {"crystal": "rock-salt HfN", "face": "N-ended HfN(111)", "r²SCAN+rVV10_bulk_a_b_c_A": [4.513, 4.513, 4.513], "principal_strains_to_fit_the_film_percent": [2.5, 2.0], "atomic_planes": 11, "atoms_in_its_first_plane": {"N": 3}}, "outcome_polarised_upwards": "It stays polar, with 95% of the bulk's polarisation across its middle.", "barriers_at_the_bottom_and_top_eV": {"HSE06's edges on r²SCAN+rVV10's line-up": {"for_electrons": [2.25, 1.42], "for_holes": [1.79, 2.62]}, "r²SCAN+rVV10": {"for_electrons": [1.91, 1.08], "for_holes": [1.22, 2.05]}, "PBEsol": {"for_electrons": [1.62, 0.9], "for_holes": [1.01, 1.74]}, "LDA": {"for_electrons": [1.59, 0.88], "for_holes": [1.0, 1.71]}, "RPBE": {"for_electrons": [1.72, 0.97], "for_holes": [1.06, 1.82]}, "TASK": {"for_electrons": [2.31, 1.39], "for_holes": [1.46, 2.38]}, "HSE06 in the whole stack": {"for_electrons": [2.37, 1.46], "for_holes": [1.66, 2.58]}, "PBEsol in Quantum ESPRESSO": {"for_electrons": [1.65, 0.92], "for_holes": [1.0, 1.73]}}, "upward_field_in_the_film_MV_per_cm": {"r²SCAN+rVV10": -4.8, "PBEsol": -4.2, "LDA": -4.1, "RPBE": -4.4, "TASK": -5.4, "HSE06 in the whole stack": -5.3, "PBEsol in Quantum ESPRESSO": -4.2}, "barriers_on_the_coarser_mesh_eV": {"r²SCAN+rVV10": {"for_electrons": [1.94, 1.16], "for_holes": [1.18, 1.97]}, "HSE06": {"for_electrons": [2.41, 1.54], "for_holes": [1.63, 2.5]}}, "notes_on_the_results": {"doubts": ["In this stack, the bottom electrode's plane 2, counted from the film, rearranged, with atoms 0.7 Å (rms) from its crystal's sites."]}, "run_times": ["search for an interface's structure with the learned potential PET-MAD, 2 runs (57 atoms): 205 to 273 s each on 32 vCPUs (Intel Xeon).", "first relaxation of a capacitor with the learned potential PET-MAD (81 atoms): 15 s on 8 vCPUs (AMD EPYC).", "PBEsol single points of a capacitor, and of a crystal that repeats its film's middle, in Quantum ESPRESSO (81 atoms): 1,160 s on 32 vCPUs (AMD EPYC)."]}